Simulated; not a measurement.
{"formula": "BaGe6N8", "space_group": "Imm2", "property": "lattice thermal conductivity", "of": {"temperature_K": 300}, "method": {"name": "the phonons' Boltzmann equation with three-phonon, four-phonon and isotope scattering, and wave-like tunnelling between branches, on forces from r²SCAN", "program": "The DFT code, phono3py 4.13 and FourPhonon 1.3, with our own scripts for the force constants", "known_error": "In our test of r²SCAN near 300 K on 44 crystals that are bonded in three dimensions, it lay typically 13% above single crystals' measured values and 50% above polycrystals', and one in ten was off by a factor of 2."}, "notes": ["The conductivity is a mean over directions, for the perfect lattice as it is at 0 K, whether or not that survives to this temperature.", "The force constants were fitted to the forces in 92 randomly displaced supercells, with Born charges found by perturbation theory with r²SCAN.", "The strongest bonds set the cubic forces' share, which says little of a loosely held atom.", "The carriers' medians are weighted by the heat that each mode carries, and that of the free path needn't be the product of the other two. These medians follow whichever modes still carry the heat, so more scattering can raise them.", "Branches are counted from the lowest at each wavevector.", "The phonons' mesh has 450 wavevectors, and a listed mode's share of the heat is that of all its equivalent wavevectors together. The modes nearest Γ also stand for the longer waves that the mesh misses, so their shares, and those of the lowest frequencies, depend on the mesh.", "Tunnelling between branches is in the conductivity, and is left out of the shares of the heat and of the medians.", "The crystal is taken as perfectly ordered, and any mixing of its elements on one kind of site, as in a solid solution, would usually lower the conductivity, and greatly if their masses differ widely.", "An element's sites are numbered in the order in which the structure lists them.", "Wavevectors q are in the reciprocal axes of the conventional cell. After ≡ comes the shortest equivalent one.", "The remaining notes are on the crystal's structure and ground state.", "The gap in r²SCAN is typically 20 to 30% too narrow, by our tests."], "caution": "Some of these results are doubtful; see the notes after them.", "structure": {"cell": {"a": 8.325, "b": 9.773, "c": 5.105}, "sites": [["Ba", "2a", 0, 0, 0], ["Ge", "4d", 0, 0.3748, 0.4695], ["Ge", "8e", 0.2038, 0.3406, 0.9787], ["N", "4c", 0.2018, 0, 0.5572], ["N", "4d", 0, 0.3113, 0.1279], ["N", "8e", 0.185, 0.3061, 0.622]], "relaxed_in": "r²SCAN", "starting_structure": "a guess, made by putting other elements into another crystal's structure, and relaxing or resizing it with learned potentials"}, "values": {"conductivity_W_per_m_K": 10, "conductivity_by_axis_W_per_m_K": null, "isotopically_pure_conductivity_W_per_m_K": 10, "conductivity_in_100_nm_grains_W_per_m_K": 5.7, "frequency_below_which_heat_is_carried_in_100_nm_grains_cm-1": {"50%": 126, "90%": 260}, "percent_of_heat_by_the_lowest_three_branches_in_100_nm_grains": 27, "lattice_thermal_diffusivity_mm2_per_s": 4.8, "isochoric_heat_capacity_MJ_per_m3_K": 2.1, "heat_carriers": {"median_free_path_nm": 47, "median_speed_km_per_s": 3.1, "median_lifetime_ps": 17, "percent_of_heat_capacity_that_carries_half_the_heat": 0.74}, "frequency_below_which_heat_is_carried_cm-1": {"50%": 60, "90%": 220}, "percent_of_heat_by_frequency_cm-1": {"0 to 50": 39, "50 to 100": 19, "100 to 150": 16, "150 to 200": 12, "200 to 250": 7, "250 to 300": 2, "over 300": 4}, "percent_of_heat_by_branch": {"1": 24, "2": 17, "3": 14, "4": 3, "5": 7, "6": 7, "7 to 45": 29}, "modes_that_carry_the_most_heat": [{"branch": 1, "at": "q = (0, 0, 1/9)", "equivalent_wavevectors": 2, "frequency_cm-1": 23, "speed_km_per_s": 3.1, "lifetime_ps": 290, "percent_of_heat": 4.5}, {"branch": 1, "at": "q = (0, 1/5, 0)", "equivalent_wavevectors": 2, "frequency_cm-1": 23, "speed_km_per_s": 3.2, "lifetime_ps": 260, "percent_of_heat": 4.2}, {"branch": 3, "at": "q = (0, 0, 1/9)", "equivalent_wavevectors": 2, "frequency_cm-1": 52, "speed_km_per_s": 6.4, "lifetime_ps": 56, "percent_of_heat": 3.8}, {"branch": 2, "at": "q = (0, 1/5, 0)", "equivalent_wavevectors": 2, "frequency_cm-1": 23, "speed_km_per_s": 3.3, "lifetime_ps": 220, "percent_of_heat": 3.5}, {"branch": 3, "at": "q = (0, 1/5, 0)", "equivalent_wavevectors": 2, "frequency_cm-1": 45, "speed_km_per_s": 6.3, "lifetime_ps": 46, "percent_of_heat": 2.8}, {"branch": 1, "at": "q = (0, 1/5, 1/9)", "equivalent_wavevectors": 4, "frequency_cm-1": 38, "speed_km_per_s": 3.5, "lifetime_ps": 76, "percent_of_heat": 2.6}, {"branch": 1, "at": "q = (1/5, 0, 0)", "equivalent_wavevectors": 2, "frequency_cm-1": 28, "speed_km_per_s": 3.4, "lifetime_ps": 120, "percent_of_heat": 2.5}, {"branch": 3, "at": "q = (1/5, 0, 0)", "equivalent_wavevectors": 2, "frequency_cm-1": 49, "speed_km_per_s": 5.5, "lifetime_ps": 44, "percent_of_heat": 2.4}], "heat_capacity_weighted_anharmonic_linewidth_percent_of_frequency": 0.9, "cubic_forces_at_classical_thermal_displacements_percent_of_harmonic": 14, "four_phonon_percent_of_heat_carrying_phonons_scattering": 10, "tunnelling_percent_of_conductivity": 3}, "ground_state": {"method": "r²SCAN", "program": "dft", "energy_above_hull_meV_per_atom": 0, "magnetic_order": "none"}, "notes_on_the_results": {"notes": ["The values by direction aren't settled, since the mesh of phonons is too coarse for them.", "The conductivity would be 12% higher without four-phonon scattering, and unchanged in the relaxation-time approximation.", "Our own correction for the longest sound waves, which phono3py's mesh samples poorly, gives 16% of the conductivity.", "The grains' walls are taken to scatter every phonon. The conductivity in grains includes 0.27 W/(m K) of tunnelling, which was calculated again with the walls' scattering added to the modes' widths.", "By the fitted force constants, the lowest optical mode at Γ is 72 cm⁻¹, moving the atoms mostly along a, with 77% of its kinetic energy on Ba and 16% on Ge; and the lowest mode of the waves that double the cell, at the zone-boundary point q = (0, 0, 1) ≡ (0, 1, 0), is 37 cm⁻¹, with 63% of its kinetic energy on Ge (50% on Ge2 and 14% on Ge1) and 37% on N (28% on N3). Under 40 cm⁻¹ the fit can be off by tens of cm⁻¹, and can hide a weak instability. A mode can be low because its atoms are heavy, so these shares needn't show which atom is held most loosely.", "A separate calculation of its harmonic spectrum, by frozen waves, found no imaginary mode at its own wavevectors."]}, "run_times": {"this_property": ["Drawing of randomly displaced supercells: 1 s on 4 vCPUs (AMD EPYC).", "r²SCAN single point, 42 runs: from 12 s (45 atoms, 4 k-points) to 22 s (45 atoms, 2×2×2 k-mesh) on 4 vCPUs (AMD EPYC), summing to 13 min.", "r²SCAN single point, 54 runs: from 7 s (75 atoms, 4 k-points) to 20 s (75 atoms, 2×2×2 k-mesh) on 16 vCPUs (AMD EPYC), summing to 10 min.", "r²SCAN DFPT permittivity and Born charges with their ground state (15 atoms, 45 k-points, further k-points of its own for the field's response): 15 s on 16 vCPUs (AMD EPYC).", "phono3py and FourPhonon, phonon Boltzmann transport with three-phonon scattering and randomly sampled four-phonon processes, after a fit of force constants to given forces (15 atoms, 450 three-phonon q-points): 4.2 min on 16 vCPUs (AMD EPYC).", "Together these used 4.8 vCPU-hours."]}}